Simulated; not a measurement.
{"series": "Triangular islands of Ir on Ir(111)", "what_changes": "the island's size", "about": "These values are gathered from the members' own records, and the series may have further members that aren't given here. A pair of members is compared in the methods that have both. The methods disagree on it if two put it in opposite orders, each by more than any stated margin, and it's otherwise too close to tell if one is within that margin. Signs are counted likewise. A percentage is null where the mean size is within the margin. Agreement between methods doesn't show that they're right.", "quantities": [{"quantity": "the energy with A steps less that with B steps, in meV for each atomic length of outline", "methods_and_checks": ["Single points in VASP on PBEsol's structures, each stretched to the method's own bulk lattice, at 0 K and with no reconstruction. They haven't been checked against measurements."], "members": [{"member": "6 atoms", "r²SCAN+rVV10": 53.1, "PBEsol": 46.8, "RPBE": 51.4}, {"member": "10 atoms", "r²SCAN+rVV10": 68.4, "PBEsol": 60.7, "RPBE": 64.7}, {"member": "15 atoms", "r²SCAN+rVV10": 70.1, "PBEsol": 62.7, "RPBE": 66.8}], "agreement": {"margin": 3.0, "all methods": {"on_each_member's_sign": {"agree": 3, "disagree": 0}, "on_each_pair's_order": {"agree": 2, "disagree": 0, "too_close_to_tell": 1}}, "PBEsol against r²SCAN+rVV10": {"on_each_member's_sign": {"agree": 3, "disagree": 0}, "on_each_pair's_order": {"agree": 2, "disagree": 0, "too_close_to_tell": 1}, "mean_difference": -7.13, "mean_absolute_difference_as_percent_of_the_mean_size": 11.2, "mean_absolute_difference_in_changes_between_members_as_percent_of_their_mean_size": 8.2}, "RPBE against r²SCAN+rVV10": {"on_each_member's_sign": {"agree": 3, "disagree": 0}, "on_each_pair's_order": {"agree": 2, "disagree": 0, "too_close_to_tell": 1}, "mean_difference": -2.9, "mean_absolute_difference_as_percent_of_the_mean_size": 4.5, "mean_absolute_difference_in_changes_between_members_as_percent_of_their_mean_size": 11.8}}}]}